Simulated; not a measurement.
{"series": "Ordered monolayers: R–COOH → RCOO* + ½ H₂; bare TiC(100); 3.57 molecules per nm²", "what_changes": "the tail", "about": "These values are gathered from the members' own records, and the series may have further members that aren't given here. A pair of members is compared in the methods that have both. The methods disagree on it if two put it in opposite orders, each by more than any stated margin, and it's otherwise too close to tell if one is within that margin. Signs are counted likewise. A percentage is null where the mean size is within the margin. Agreement between methods doesn't show that they're right.", "quantities": [{"quantity": "the energy of the equation, per molecule, in eV", "methods_and_checks": ["Plane-wave PAW DFT in VASP 6.6.1, at 0 K with no vibrations. rev-vdW-DF2 relaxed the structures, and r²SCAN+rVV10, optB88-vdW and BEEF-vdW are single points on those. This slab is thin: with four more planes, two layers' changes of work function moved by 0.10 and 0.06 eV (5 and 19%), and the energy moved by at most 0.05 eV (4%). These calculations missed our marks against measured monolayers, as their changes of work function are off by 69 to 87%, mostly too negative, and their energies are unchecked. A second, harder search of 55 random layers found a packing over 0.1 eV lower for 3 of them, by up to 0.3 eV (16%). It moved their changes of work function, which depend strongly on the packing, by about 0.14 eV (12%) on average, and by up to 1.6 eV."], "members": [{"member": "R = butyl", "rev-vdW-DF2": -1.31, "r²SCAN+rVV10": -1.36, "optB88-vdW": -1.61, "BEEF-vdW": -1.04}, {"member": "R = phenyl", "rev-vdW-DF2": -1.3, "r²SCAN+rVV10": -1.38, "optB88-vdW": -1.57, "BEEF-vdW": -1.07}, {"member": "R = octyl", "rev-vdW-DF2": -1.63, "r²SCAN+rVV10": -1.68, "optB88-vdW": -2.05, "BEEF-vdW": -1.37}, {"member": "R = 1H,1H,2H,2H-perfluorodecyl", "rev-vdW-DF2": -1.61, "r²SCAN+rVV10": -1.9, "optB88-vdW": -2.29, "BEEF-vdW": -1.63}, {"member": "R = dodecyl", "rev-vdW-DF2": -1.97, "r²SCAN+rVV10": -2.02, "optB88-vdW": -2.53, "BEEF-vdW": -1.66}, {"member": "R = octadecyl", "rev-vdW-DF2": -2.47, "r²SCAN+rVV10": -2.53, "optB88-vdW": -3.24, "BEEF-vdW": -2.07}], "agreement": {"margin": 0.1, "all methods": {"on_each_member's_sign": {"agree": 6, "disagree": 0}, "on_each_pair's_order": {"agree": 12, "disagree": 0, "too_close_to_tell": 3}}, "r²SCAN+rVV10 against rev-vdW-DF2": {"on_each_member's_sign": {"agree": 6, "disagree": 0}, "on_each_pair's_order": {"agree": 13, "disagree": 0, "too_close_to_tell": 2}, "mean_difference": -0.0967, "mean_absolute_difference_as_percent_of_the_mean_size": 5.6, "mean_absolute_difference_in_changes_between_members_as_percent_of_their_mean_size": 16.6}, "optB88-vdW against rev-vdW-DF2": {"on_each_member's_sign": {"agree": 6, "disagree": 0}, "on_each_pair's_order": {"agree": 13, "disagree": 0, "too_close_to_tell": 2}, "mean_difference": -0.5, "mean_absolute_difference_as_percent_of_the_mean_size": 29.2, "mean_absolute_difference_in_changes_between_members_as_percent_of_their_mean_size": 48.2}, "BEEF-vdW against rev-vdW-DF2": {"on_each_member's_sign": {"agree": 6, "disagree": 0}, "on_each_pair's_order": {"agree": 12, "disagree": 0, "too_close_to_tell": 3}, "mean_difference": 0.242, "mean_absolute_difference_as_percent_of_the_mean_size": 14.5, "mean_absolute_difference_in_changes_between_members_as_percent_of_their_mean_size": 29.9}}}, {"quantity": "the change of work function, in eV", "methods_and_checks": ["Plane-wave PAW DFT in VASP 6.6.1, at 0 K with no vibrations. rev-vdW-DF2 relaxed the structures, and r²SCAN+rVV10, optB88-vdW and BEEF-vdW are single points on those. This slab is thin: with four more planes, two layers' changes of work function moved by 0.10 and 0.06 eV (5 and 19%), and the energy moved by at most 0.05 eV (4%). These calculations missed our marks against measured monolayers, as their changes of work function are off by 69 to 87%, mostly too negative, and their energies are unchecked. A second, harder search of 55 random layers found a packing over 0.1 eV lower for 3 of them, by up to 0.3 eV (16%). It moved their changes of work function, which depend strongly on the packing, by about 0.14 eV (12%) on average, and by up to 1.6 eV."], "members": [{"member": "R = butyl", "rev-vdW-DF2": -0.33, "r²SCAN+rVV10": -0.31, "optB88-vdW": -0.3, "BEEF-vdW": -0.19}, {"member": "R = phenyl", "rev-vdW-DF2": -0.77, "r²SCAN+rVV10": -0.76, "optB88-vdW": -0.75, "BEEF-vdW": -0.63}, {"member": "R = octyl", "rev-vdW-DF2": -0.4, "r²SCAN+rVV10": -0.39, "optB88-vdW": -0.38, "BEEF-vdW": -0.27}, {"member": "R = 1H,1H,2H,2H-perfluorodecyl", "rev-vdW-DF2": 1.61, "r²SCAN+rVV10": 1.65, "optB88-vdW": 1.65, "BEEF-vdW": 1.78}, {"member": "R = dodecyl", "rev-vdW-DF2": -0.41, "r²SCAN+rVV10": -0.39, "optB88-vdW": -0.39, "BEEF-vdW": -0.28}, {"member": "R = octadecyl", "rev-vdW-DF2": -0.46, "r²SCAN+rVV10": -0.45, "optB88-vdW": -0.43, "BEEF-vdW": -0.32}], "agreement": {"margin": 0.3, "all methods": {"on_each_member's_sign": {"agree": 3, "disagree": 0, "too_close_to_tell": 3}, "on_each_pair's_order": {"agree": 9, "disagree": 0, "too_close_to_tell": 6}}, "r²SCAN+rVV10 against rev-vdW-DF2": {"on_each_member's_sign": {"agree": 6, "disagree": 0}, "on_each_pair's_order": {"agree": 9, "disagree": 0, "too_close_to_tell": 6}, "mean_difference": 0.0183, "mean_absolute_difference_as_percent_of_the_mean_size": 2.8, "mean_absolute_difference_in_changes_between_members_as_percent_of_their_mean_size": 1.5}, "optB88-vdW against rev-vdW-DF2": {"on_each_member's_sign": {"agree": 5, "disagree": 0, "too_close_to_tell": 1}, "on_each_pair's_order": {"agree": 9, "disagree": 0, "too_close_to_tell": 6}, "mean_difference": 0.0267, "mean_absolute_difference_as_percent_of_the_mean_size": 4.0, "mean_absolute_difference_in_changes_between_members_as_percent_of_their_mean_size": 1.1}, "BEEF-vdW against rev-vdW-DF2": {"on_each_member's_sign": {"agree": 3, "disagree": 0, "too_close_to_tell": 3}, "on_each_pair's_order": {"agree": 9, "disagree": 0, "too_close_to_tell": 6}, "mean_difference": 0.142, "mean_absolute_difference_as_percent_of_the_mean_size": 21.4, "mean_absolute_difference_in_changes_between_members_as_percent_of_their_mean_size": 1.9}}}]}